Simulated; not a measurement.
{"material": "Ia-3 In₂O₃(100) on Fd-3m Ca₂Ta₂O₇(100)", "family": "junctions of semiconductors and insulators", "design": {"substrate": "Ca2Ta2O7", "film": "In2O3", "fit": 1}, "method": "One abrupt interface between two stoichiometric slabs in vacuum, at 0 K, with the film strained to the substrate. Indices are on the axes of each space group's standard setting. Each crystal was relaxed beforehand in r²SCAN+rVV10 in VASP. The learned potential PET-MAD ranked its faces and endings, and with D3 chose the arrangement, and but for magnetic metals and some other magnets set the film's thinning and inner displacements and each slab's far face, which DFT holds as they are. r²SCAN+rVV10 in our DFT code (PAW, 480 eV, dipole correction) relaxed up to 6 Å on each side of the interface, and the same atoms of each slab alone, for up to three pairs of endings. The values are those of the pair with the highest work of separation less the cost of its two cuts, which is the potential's less what the bare slabs gain in DFT. That pair's bare film is then compared, by its shape, with a table, made once beforehand, of the substrates that this library's calculations relaxed for the same cut of its face. Here the most like of them lies clearly above the lowest in a cell that tiles this one, of those with no more paired anions. So the film is also started from that lowest slab, strained to fit, and relaxed and run in the same way as the search's. It ends 0.32 J/m² lower, so the work of separation, the film's bare levels and the dipole are that film's. The field that carries the film's band edges to the interface in the joined cell is still fitted with the search's own film. Band edges are those of the unstrained bulk crystals in HSE06, plus any spin–orbit shift, lined up by the atoms' potentials in each slab's middle, and followed to the interface along any field there. The spin–orbit shifts of Ca₂Ta₂O₇ and In₂O₃ are from r²SCAN in VASP.", "check_against_measurements": {"summary": "The valence offsets were compared with published measurements on 103 pairs, whatever face was measured, and the conduction offsets on 40, many of them derived from measured gaps. They were 0.91 and 0.93 eV off (root mean square). Half of the valence offsets were within 0.38 eV, but 19 missed by over 1 eV, and the worst by 3.9 eV. Sorted afterwards, those with a face that is said to be made neutral by a partly filled plane, or with a warning of a field, did no better than predicting no change, and those with a gap of over 6 eV were about 1.2 eV off. The work and the dipole are unchecked. About a fifth of the library was added after this comparison: most of its magnets, ordered alloys and semimetals, every crystal of over 24 atoms, and those with Pr, Nd or a noble gas.", "properties": {"valence offset": {"bar": "missed, with a mean error in a change of 0.92 eV, against a bar of 0.35 and 1.76 for predicting no change", "least_change_taken_as_resolved": "0.95 eV"}, "conduction offset": {"bar": "missed, with a mean error in a change of 0.70 eV, against a bar of 0.35 and 1.42 for predicting no change", "least_change_taken_as_resolved": "0.95 eV"}}}, "known_limit": "Our DFT code often warns that a k-mesh, which is shifted off Γ, lacks the crystal's symmetry. For 107 bulk crystals with that warning, the HSE06 gaps were within 0.1 eV of VASP's. Its effect on the slabs is untested.", "warnings": ["Only those faces of In₂O₃ that have small cells were tried, so it may have one of lower energy.", "Nothing tests how far the two crystals would react in time, or whether this interface could be grown. Other faces, endings or oxygen contents can give very different values."], "caution": "Some of these results are doubtful; see the notes after them.", "substrate": {"formula": "Ca2Ta2O7", "space_group": "Fd-3m", "lattice_lengths_A": [10.412, 10.412, 10.412], "face": "(100)", "cells_in_the_ending": 1, "outer_planes_before_relaxing": "O, CaTa at 1.3 Å, O at 2.0 Å, O₄ at 2.6 Å (the cut goes through a plane of O₅, and leaves it partly filled, with O)", "on_the_relaxed_bare_face": "each element's outermost atom lies at a depth of 0.0 Å for O, 1.6 Å for Ca and 1.6 Å for Ta", "hse06_gap_eV": 3.71, "r2scan_rvv10_gap_without_spin_orbit_coupling_eV": 2.78, "spin_orbit_coupling_included": true, "bare_ionisation_energy_eV": 6.62, "bare_electron_affinity_eV": 2.91}, "film": {"formula": "In2O3", "space_group": "Ia-3", "lattice_lengths_A": [10.15, 10.15, 10.15], "face": "(100)", "cells_in_the_ending": 1, "outer_planes_before_relaxing": "O, In₂ at 1.2 Å, In₂ at 1.5 Å, O₇ at 2.4 Å (the cut goes through a plane of O₈, and leaves it partly filled, with O)", "on_the_relaxed_bare_face": "each element's outermost atom lies at a depth of 0.0 Å for O and 1.2 Å for In", "note": "The lattice lengths are the unstrained crystal's, and the bare levels the strained film's.", "hse06_gap_eV": 2.6, "r2scan_rvv10_gap_without_spin_orbit_coupling_eV": 1.61, "spin_orbit_coupling_included": true, "bare_ionisation_energy_eV": 8.33, "bare_electron_affinity_eV": 5.73}, "fit": "1 cell of In₂O₃(100) on 2 of Ca₂Ta₂O₇(100), with [001] along [001], in 108.4 Å² and 314 atoms; the film is strained by +2.6% and +2.6% in the plane and −2.5% along its normal", "values": {"valence_offset_eV": -1.39, "conduction_offset_eV": -2.5, "work_of_separation_J_per_m2": 2.07, "shortest_distance_across_A": 1.87, "interface_dipole_eV": 0.33, "alignment": "staggered (type II), with the lower conduction edge in In₂O₃ and the higher valence edge in Ca₂Ta₂O₇"}, "standard_errors": {}, "definitions": {"valence_offset_eV": "The film's valence edge less the substrate's.", "conduction_offset_eV": "The film's conduction edge less the substrate's.", "work_of_separation_J_per_m2": "The energy to part the interface into two relaxed slabs, with the film still strained.", "shortest_distance_across_A": "The shortest distance between an atom of the substrate and one of the film.", "interface_dipole_eV": "How far joining raises the film's levels against the substrate's, from where a common vacuum level puts them."}, "search": ["the learned potential PET-MAD, with D3's dispersion, relaxed 96 placings of 2 pairs of endings, and has a work of separation of 2.26 J/m² for this one, against its own bare slabs", "Ca₂Ta₂O₇ ends, before relaxing and in one cell of its face, in O, CaTa at 1.3 Å, O at 2.0 Å, O₄ at 2.6 Å (the cut goes through a plane of O₅, and leaves it partly filled, with O)", "In₂O₃ ends, before relaxing and in one cell of its face, in O, In₂ at 1.2 Å, In₂ at 1.5 Å, O₇ at 2.4 Å (the cut goes through a plane of O₈, and leaves it partly filled, with O)"], "other_endings": ["with In₂O₃ ending in O₂, In₂ at 1.2 Å, In₂ at 1.5 Å, O₆ at 2.3 Å (the cut goes through a plane of O₈, and leaves it partly filled, with O₂), the search's own cells rank 1.31 J/m² behind in the same DFT, and that pair was taken no further"], "bonding": "shortest distance across 1.87 Å (O–Ta, the film's atom first); contacts within 1.17 times their covalent radii and 0.7 Å of both atoms' shortest: O–Ta 3.7 per nm² at 1.87–1.99 Å, In–O 9.2 per nm² at 2.06–2.41 Å, O–Ca 4.6 per nm² at 2.18–2.51 Å, In–Ca 0.9 per nm² at 2.84 Å", "structure": {"cell_A": [[7.362, 7.362, 0.0], [-7.362, 7.362, 0.0], [0.0, 0.0, 53.76]], "symbols": "O Ca Ta O O O O O O Ca Ca Ta Ta O O O O O O O Ca Ca Ta Ta O O O O O O O Ca Ca Ta Ta O O O O O O O Ca Ca Ta Ta O O O O O O O Ca Ca Ta Ta O O O O O O O Ca Ca Ta Ta O O O O O O Ca Ta O O Ca Ta O O O O O O Ca Ca Ta Ta O O O O O O O Ca Ca Ta Ta O O O O O O O Ca Ca Ta Ta O O O O O O O Ca Ca Ta Ta O O O O O O O Ca Ca Ta Ta O O O O O O O Ca Ca Ta Ta O O O O O O Ca Ta O O In In In In O O O O O O O O O O O In In In In In In In In O O O O O O O O O O O O In In In In In In In In O O O O O O O O O O O O In In In In In In In In O O O O O O O O O O O O In In In In In In In In O O O O O O O O O O O O In In In In In In In In O O O O O O O O O O O O In In In In In In In In O O O O O O O O O O O O In In In In In In In In O O O O O O O O O O O In In In In O", "substrate_atoms": 154, "positions_from_the_learned_potential_A": [[-1.16, 9.12, 6.73], [-3.32, 9.03, 8.05], [-0.05, 1.8, 8.15], [0.44, 3.46, 8.62], [-3.66, 10.64, 9.29], [-1.38, 8.85, 9.4], [-5.91, 7.99, 8.68], [-1.25, 13.25, 9.23], [-3.6, 7.37, 9.78], [1.92, 3.75, 10.47], [-1.73, 11.15, 10.32], [-1.72, 7.13, 10.42], [-5.38, 7.48, 10.51], [-7.23, 7.34, 11.16], [0.04, 3.69, 11.76], [-5.11, 8.91, 11.63], [5.16, 5.87, 11.81], [2.34, 5.91, 11.56], [-2.21, 8.7, 11.86], [3.67, 3.7, 12.38], [-0.01, 5.5, 13.07], [-0.01, 1.84, 13.02], [-3.57, 9.22, 13.02], [3.69, 5.52, 13.07], [-3.68, 7.36, 13.75], [0.0, 0.0, 14.34], [-2.26, 9.62, 14.34], [2.26, 5.1, 14.34], [5.1, 5.1, 14.34], [2.26, 2.26, 14.34], [-0.0, 3.68, 14.94], [-1.84, 7.36, 15.65], [-5.52, 7.36, 15.65], [1.84, 3.68, 15.65], [-1.84, 11.04, 15.65], [-3.68, 11.04, 16.35], [-3.68, 7.36, 16.95], [-1.42, 12.46, 16.95], [1.42, 2.26, 16.95], [-1.42, 9.62, 16.95], [1.42, 5.1, 16.95], [0.0, 0.0, 17.54], [-3.68, 9.2, 18.25], [3.68, 5.52, 18.25], [0.0, 5.52, 18.25], [-0.0, 1.84, 18.25], [-0.0, 3.68, 18.96], [3.68, 3.68, 19.55], [1.42, 5.94, 19.55], [-1.42, 8.78, 19.55], [1.42, 1.42, 19.55], [5.94, 5.94, 19.55], [-3.68, 7.36, 20.15], [1.84, 3.73, 20.84], [-1.82, 11.11, 20.85], [-1.84, 7.33, 20.85], [-5.53, 7.25, 20.89], [-0.0, 0.05, 21.51], [-0.03, 3.65, 22.11], [-5.23, 8.83, 22.23], [5.1, 5.93, 22.05], [2.25, 5.9, 22.12], [-2.12, 8.8, 22.24], [-3.57, 11.01, 22.63], [-0.07, 5.5, 23.26], [-0.09, 1.73, 23.28], [-3.72, 9.19, 23.27], [3.95, 5.46, 23.54], [-3.57, 7.35, 24.03], [0.06, 14.66, 24.75], [2.34, 4.93, 24.56], [-2.05, 12.41, 24.62], [-4.17, 9.74, 25.0], [0.52, 2.78, 25.25], [1.73, 6.9, 25.58], [1.96, 3.71, 26.05], [0.57, 4.86, 26.59], [-1.16, 1.76, 6.73], [4.04, 9.03, 8.05], [-0.05, 9.16, 8.15], [0.44, 10.82, 8.62], [3.7, 10.64, 9.29], [-1.38, 1.49, 9.4], [1.46, 7.99, 8.68], [-1.25, 5.89, 9.23], [3.76, 7.37, 9.78], [1.92, 11.11, 10.47], [-1.73, 3.79, 10.32], [5.65, 7.13, 10.42], [1.98, 7.48, 10.51], [0.13, 7.34, 11.16], [0.04, 11.06, 11.76], [2.26, 8.91, 11.63], [-2.2, 5.87, 11.81], [-5.03, 5.91, 11.56], [5.15, 8.7, 11.86], [-3.69, 3.7, 12.38], [-0.01, 12.86, 13.07], [-0.01, 9.2, 13.02], [3.79, 9.22, 13.02], [-3.67, 5.52, 13.07], [3.68, 7.36, 13.75], [0.0, 7.36, 14.34], [5.1, 9.62, 14.34], [-5.1, 5.1, 14.34], [-2.26, 5.1, 14.34], [2.26, 9.62, 14.34], [0.0, 11.04, 14.94], [5.52, 7.36, 15.65], [1.84, 7.36, 15.65], [1.84, 11.04, 15.65], [-1.84, 3.68, 15.65], [3.68, 11.04, 16.35], [3.68, 7.36, 16.95], [-1.42, 5.1, 16.95], [1.42, 9.62, 16.95], [-1.42, 2.26, 16.95], [1.42, 12.46, 16.95], [0.0, 7.36, 17.54], [3.68, 9.2, 18.25], [-3.68, 5.52, 18.25], [0.0, 12.88, 18.25], [-0.0, 9.2, 18.25], [0.0, 11.04, 18.96], [-3.68, 3.68, 19.55], [1.42, 13.3, 19.55], [5.94, 8.78, 19.55], [1.42, 8.78, 19.55], [-1.42, 5.94, 19.55], [3.68, 7.36, 20.15], [1.87, 11.0, 20.89], [-1.9, 3.67, 20.87], [5.51, 7.38, 20.87], [1.89, 7.3, 20.9], [-0.01, 7.33, 21.56], [0.0, 11.06, 22.21], [2.2, 8.81, 22.1], [-2.24, 5.93, 22.1], [-5.09, 5.97, 22.23], [5.09, 8.77, 22.25], [-3.68, 3.7, 22.64], [0.19, 12.59, 23.82], [0.07, 9.09, 23.22], [3.58, 9.23, 23.51], [-3.5, 5.41, 23.62], [3.57, 7.35, 24.09], [-0.29, 7.43, 24.8], [-4.78, 5.03, 25.05], [-1.96, 4.97, 24.57], [4.43, 9.86, 25.08], [1.89, 9.9, 24.43], [-4.96, 7.52, 25.91], [2.53, 10.57, 26.21], [1.21, 11.24, 27.34], [0.43, 10.72, 47.03], [-5.05, 7.39, 45.42], [-1.09, 11.2, 45.83], [2.41, 3.71, 45.29], [1.97, 10.85, 45.65], [-2.99, 10.38, 45.4], [2.25, 8.86, 44.93], [1.41, 13.04, 45.41], [0.38, 3.94, 45.03], [-3.11, 7.24, 44.84], [-1.48, 12.94, 44.82], [5.85, 8.74, 44.85], [-3.61, 3.85, 44.62], [2.55, 5.52, 44.33], [0.31, 10.89, 44.16], [-5.28, 9.15, 44.46], [0.28, 12.91, 43.51], [4.1, 9.16, 43.85], [0.6, 5.39, 43.48], [-3.1, 9.05, 43.6], [-0.01, 2.14, 43.72], [0.84, 9.02, 43.4], [4.4, 5.42, 43.4], [-3.34, 5.56, 43.5], [4.11, 7.31, 42.61], [-1.42, 5.4, 42.68], [-6.82, 7.54, 42.72], [-1.18, 9.13, 42.66], [0.84, 3.68, 42.26], [-3.44, 10.85, 42.38], [-5.18, 5.25, 42.33], [2.5, 9.53, 42.2], [-3.4, 7.42, 42.13], [-1.53, 2.14, 42.15], [-1.28, 12.71, 41.99], [0.76, 7.17, 42.29], [-1.34, 7.32, 41.42], [6.02, 7.49, 41.43], [2.62, 7.63, 41.09], [-1.58, 10.78, 41.1], [-5.29, 7.12, 41.13], [-1.07, 3.87, 41.06], [2.35, 11.07, 40.77], [2.37, 3.64, 40.78], [-2.92, 3.54, 40.05], [-4.88, 8.94, 40.05], [2.21, 5.77, 40.05], [0.25, 11.18, 40.05], [-7.17, 7.25, 39.94], [4.5, 7.47, 39.94], [-1.22, 5.83, 39.94], [-1.45, 8.88, 39.95], [-3.13, 11.18, 39.55], [-4.87, 5.56, 39.55], [0.46, 3.53, 39.55], [2.2, 9.15, 39.55], [0.51, 5.52, 38.64], [-3.18, 9.2, 38.64], [0.51, 12.88, 38.64], [4.19, 9.2, 38.64], [0.26, 9.44, 38.64], [0.75, 1.59, 38.64], [-2.93, 5.28, 38.64], [3.94, 5.76, 38.64], [-3.22, 7.21, 37.73], [-1.48, 12.83, 37.73], [0.56, 7.5, 37.73], [-1.19, 1.88, 37.73], [0.82, 11.15, 37.33], [-3.49, 3.57, 37.33], [2.23, 5.2, 37.33], [-4.9, 9.51, 37.33], [3.93, 7.5, 37.22], [-1.47, 9.45, 37.22], [-1.2, 5.26, 37.22], [-6.6, 7.22, 37.22], [6.03, 7.36, 36.5], [-1.33, 7.36, 36.5], [-4.77, 7.61, 36.16], [-1.58, 3.43, 36.16], [2.1, 7.11, 36.16], [-1.09, 11.29, 36.16], [2.35, 3.68, 35.82], [2.35, 11.04, 35.83], [-2.92, 10.9, 35.11], [2.48, 8.94, 35.11], [-5.15, 5.77, 35.11], [0.25, 3.81, 35.11], [0.19, 7.25, 35.0], [-2.86, 7.47, 35.0], [-1.22, 13.19, 35.0], [-1.45, 1.52, 35.0], [-3.13, 3.82, 34.6], [2.49, 5.56, 34.6], [0.46, 10.89, 34.6], [-5.16, 9.15, 34.6], [0.51, 12.88, 33.69], [4.19, 9.2, 33.69], [0.51, 5.52, 33.69], [-3.17, 9.2, 33.69], [0.26, 2.07, 33.69], [0.75, 8.96, 33.69], [4.43, 5.28, 33.69], [-3.42, 5.76, 33.69], [4.14, 7.21, 32.78], [-1.48, 5.47, 32.78], [-6.81, 7.5, 32.78], [-1.19, 9.24, 32.78], [0.82, 3.79, 32.39], [-3.49, 10.93, 32.39], [-5.13, 5.2, 32.39], [2.46, 9.51, 32.38], [-3.43, 7.5, 32.28], [-1.47, 2.09, 32.28], [-1.2, 12.63, 32.28], [0.76, 7.22, 32.28], [-1.34, 7.38, 31.55], [6.03, 7.34, 31.57], [2.62, 7.57, 31.29], [-1.55, 10.78, 31.23], [-5.27, 7.16, 31.26], [-1.14, 3.94, 31.28], [2.34, 11.01, 30.88], [2.36, 3.76, 30.84], [-2.96, 3.49, 30.14], [-4.84, 9.0, 30.15], [2.08, 5.89, 29.93], [0.31, 11.16, 30.06], [-7.17, 7.3, 30.11], [4.48, 7.43, 30.04], [-1.38, 5.82, 30.11], [-1.47, 8.91, 30.06], [-3.07, 11.22, 29.67], [-4.85, 5.58, 29.72], [0.4, 3.53, 29.71], [2.12, 9.01, 29.59], [0.21, 5.38, 28.7], [-3.15, 9.22, 28.64], [0.64, 12.92, 28.71], [4.67, 9.27, 28.79], [0.15, 9.52, 28.62], [0.83, 1.62, 28.78], [-3.07, 5.45, 28.74], [4.53, 5.51, 28.46], [-3.34, 7.34, 27.57], [-1.06, 12.86, 27.54], [0.39, 7.37, 27.97], [-0.94, 2.08, 27.59], [-3.38, 3.56, 27.42], [2.86, 5.41, 27.21], [2.41, 2.61, 27.57], [4.45, 7.6, 27.46], [-1.47, 9.44, 27.31], [-1.56, 5.42, 27.41], [-6.4, 7.32, 27.53], [6.37, 7.37, 26.49], [-1.37, 7.44, 26.56], [-1.36, 3.68, 26.2], [2.46, 7.35, 28.28], [2.19, 8.83, 26.73]], "relaxed_positions_A": [[-1.16, 9.12, 6.73], [-3.32, 9.03, 8.05], [-0.05, 1.8, 8.15], [0.44, 3.46, 8.62], [-3.66, 10.64, 9.29], [-1.38, 8.85, 9.4], [-5.91, 7.99, 8.68], [-1.25, 13.25, 9.23], [-3.6, 7.37, 9.78], [1.92, 3.75, 10.47], [-1.73, 11.15, 10.32], [-1.72, 7.13, 10.42], [-5.38, 7.48, 10.51], [-7.23, 7.34, 11.16], [0.04, 3.69, 11.76], [-5.11, 8.91, 11.63], [5.16, 5.87, 11.81], [2.34, 5.91, 11.56], [-2.21, 8.7, 11.86], [3.67, 3.7, 12.38], [-0.01, 5.5, 13.07], [-0.01, 1.84, 13.02], [-3.57, 9.22, 13.02], [3.69, 5.52, 13.07], [-3.68, 7.36, 13.75], [0.0, 0.0, 14.34], [-2.26, 9.62, 14.34], [2.26, 5.1, 14.34], [5.1, 5.1, 14.34], [2.26, 2.26, 14.34], [0.0, 3.68, 14.94], [-1.84, 7.36, 15.65], [-5.52, 7.36, 15.65], [1.84, 3.68, 15.65], [-1.84, 11.04, 15.65], [-3.68, 11.04, 16.35], [-3.68, 7.36, 16.95], [-1.42, 12.46, 16.95], [1.42, 2.26, 16.95], [-1.42, 9.62, 16.95], [1.42, 5.1, 16.95], [0.0, 0.0, 17.54], [-3.68, 9.2, 18.25], [3.68, 5.52, 18.25], [0.0, 5.52, 18.25], [0.0, 1.84, 18.25], [0.0, 3.68, 18.96], [3.68, 3.68, 19.55], [1.42, 5.94, 19.55], [-1.42, 8.78, 19.55], [1.42, 1.42, 19.55], [5.94, 5.94, 19.55], [-3.68, 7.36, 20.15], [1.8, 3.78, 20.77], [-1.82, 11.09, 20.85], [-1.83, 7.34, 20.86], [-5.53, 7.3, 20.84], [0.01, 0.04, 21.55], [-0.03, 3.72, 22.04], [-5.18, 8.92, 22.15], [5.19, 5.96, 22.12], [2.34, 5.9, 22.13], [-2.15, 8.79, 22.24], [-3.38, 11.05, 22.81], [-0.02, 5.4, 23.44], [-0.15, 1.91, 23.33], [-3.76, 9.2, 23.28], [3.96, 5.51, 23.61], [-3.58, 7.43, 24.14], [0.18, 14.87, 24.75], [2.42, 5.13, 24.74], [-2.0, 12.87, 24.81], [-4.52, 9.8, 24.89], [0.35, 3.54, 24.94], [2.03, 7.35, 25.54], [1.86, 3.75, 26.12], [0.37, 3.62, 27.36], [-1.16, 1.76, 6.73], [4.04, 9.03, 8.05], [-0.05, 9.16, 8.15], [0.44, 10.82, 8.62], [3.7, 10.64, 9.29], [-1.38, 1.49, 9.4], [1.46, 7.99, 8.68], [-1.25, 5.89, 9.23], [3.76, 7.37, 9.78], [1.92, 11.11, 10.47], [-1.73, 3.79, 10.32], [5.65, 7.13, 10.42], [1.98, 7.48, 10.51], [0.13, 7.34, 11.16], [0.04, 11.06, 11.76], [2.26, 8.91, 11.63], [-2.2, 5.87, 11.81], [-5.03, 5.91, 11.56], [5.15, 8.7, 11.86], [-3.69, 3.7, 12.38], [-0.01, 12.86, 13.07], [-0.01, 9.2, 13.02], [3.79, 9.22, 13.02], [-3.67, 5.52, 13.07], [3.68, 7.36, 13.75], [0.0, 7.36, 14.34], [5.1, 9.62, 14.34], [-5.1, 5.1, 14.34], [-2.26, 5.1, 14.34], [2.26, 9.62, 14.34], [0.0, 11.04, 14.94], [5.52, 7.36, 15.65], [1.84, 7.36, 15.65], [1.84, 11.04, 15.65], [-1.84, 3.68, 15.65], [3.68, 11.04, 16.35], [3.68, 7.36, 16.95], [-1.42, 5.1, 16.95], [1.42, 9.62, 16.95], [-1.42, 2.26, 16.95], [1.42, 12.46, 16.95], [0.0, 7.36, 17.54], [3.68, 9.2, 18.25], [-3.68, 5.52, 18.25], [0.0, 12.88, 18.25], [0.0, 9.2, 18.25], [0.0, 11.04, 18.96], [-3.68, 3.68, 19.55], [1.42, 13.3, 19.55], [5.94, 8.78, 19.55], [1.42, 8.78, 19.55], [-1.42, 5.94, 19.55], [3.68, 7.36, 20.15], [1.86, 10.95, 20.85], [-1.87, 3.72, 20.81], [5.5, 7.37, 20.83], [1.88, 7.3, 20.93], [0.0, 7.32, 21.6], [0.02, 11.06, 22.24], [2.22, 8.82, 22.11], [-2.29, 5.96, 22.13], [-5.11, 6.07, 22.26], [5.1, 8.85, 22.09], [-3.74, 3.75, 22.69], [0.03, 13.03, 23.34], [0.11, 9.1, 23.25], [3.74, 9.29, 23.44], [-3.56, 5.49, 23.61], [3.6, 7.41, 23.96], [-0.16, 7.35, 24.9], [-4.95, 5.01, 24.98], [-2.13, 5.03, 24.67], [5.06, 9.59, 24.73], [2.15, 9.65, 24.63], [-5.08, 7.6, 25.95], [2.11, 10.83, 26.24], [0.81, 11.66, 27.23], [0.28, 10.73, 47.05], [-5.21, 7.4, 45.44], [-1.24, 11.21, 45.85], [2.25, 3.73, 45.32], [1.81, 10.86, 45.68], [-3.15, 10.39, 45.43], [2.09, 8.87, 44.95], [1.26, 13.05, 45.43], [0.23, 3.95, 45.05], [-3.27, 7.26, 44.86], [-1.64, 12.95, 44.84], [5.7, 8.75, 44.87], [-3.76, 3.86, 44.64], [2.4, 5.53, 44.36], [0.16, 10.9, 44.18], [-5.43, 9.16, 44.49], [0.13, 12.92, 43.53], [3.95, 9.17, 43.87], [0.44, 5.41, 43.51], [-3.25, 9.06, 43.62], [-0.16, 2.15, 43.74], [0.68, 9.03, 43.43], [4.24, 5.44, 43.43], [-3.5, 5.57, 43.52], [3.96, 7.33, 42.63], [-1.57, 5.42, 42.7], [-6.98, 7.55, 42.74], [-1.34, 9.14, 42.69], [0.69, 3.69, 42.28], [-3.6, 10.86, 42.4], [-5.33, 5.26, 42.36], [2.35, 9.54, 42.22], [-3.56, 7.43, 42.15], [-1.69, 2.16, 42.18], [-1.44, 12.72, 42.01], [0.6, 7.18, 42.31], [-1.49, 7.33, 41.45], [5.86, 7.5, 41.45], [2.47, 7.64, 41.11], [-1.74, 10.79, 41.12], [-5.45, 7.13, 41.16], [-1.23, 3.88, 41.09], [2.2, 11.08, 40.79], [2.21, 3.65, 40.8], [-3.08, 3.55, 40.08], [-5.04, 8.96, 40.08], [2.06, 5.78, 40.08], [0.1, 11.19, 40.08], [-7.32, 7.26, 39.97], [4.35, 7.48, 39.97], [-1.38, 5.84, 39.97], [-1.6, 8.9, 39.97], [-3.28, 11.2, 39.57], [-5.02, 5.57, 39.57], [0.31, 3.54, 39.57], [2.05, 9.17, 39.57], [0.35, 5.53, 38.66], [-3.33, 9.21, 38.66], [0.35, 12.89, 38.66], [4.03, 9.21, 38.66], [0.11, 9.45, 38.66], [0.6, 1.61, 38.66], [-3.09, 5.29, 38.66], [3.79, 5.77, 38.66], [-3.38, 7.22, 37.75], [-1.63, 12.85, 37.75], [0.4, 7.51, 37.75], [-1.34, 1.89, 37.75], [0.67, 11.16, 37.36], [-3.64, 3.58, 37.36], [2.08, 5.21, 37.36], [-5.06, 9.52, 37.35], [3.78, 7.51, 37.25], [-1.62, 9.46, 37.25], [-1.35, 5.28, 37.25], [-6.76, 7.23, 37.24], [5.87, 7.37, 36.53], [-1.49, 7.37, 36.52], [-4.92, 7.62, 36.18], [-1.73, 3.44, 36.19], [1.95, 7.12, 36.19], [-1.24, 11.3, 36.19], [2.19, 3.69, 35.85], [2.19, 11.05, 35.85], [-3.08, 10.91, 35.13], [2.33, 8.96, 35.13], [-5.3, 5.78, 35.13], [0.1, 3.83, 35.13], [0.04, 7.26, 35.02], [-3.01, 7.48, 35.02], [-1.38, 13.2, 35.02], [-1.6, 1.53, 35.02], [-3.28, 3.83, 34.62], [2.34, 5.57, 34.62], [0.31, 10.91, 34.62], [-5.32, 9.17, 34.62], [0.35, 12.89, 33.71], [4.03, 9.21, 33.71], [0.35, 5.53, 33.71], [-3.33, 9.21, 33.71], [0.11, 2.09, 33.71], [0.6, 8.97, 33.71], [4.28, 5.29, 33.71], [-3.57, 5.77, 33.71], [3.99, 7.22, 32.8], [-1.63, 5.48, 32.8], [-6.96, 7.51, 32.81], [-1.34, 9.26, 32.8], [0.67, 3.8, 32.41], [-3.64, 10.94, 32.41], [-5.28, 5.21, 32.41], [2.31, 9.52, 32.41], [-3.58, 7.51, 32.3], [-1.62, 2.1, 32.3], [-1.35, 12.64, 32.3], [0.61, 7.23, 32.3], [-1.49, 7.39, 31.52], [5.89, 7.37, 31.58], [2.47, 7.59, 31.32], [-1.75, 10.8, 31.22], [-5.41, 7.18, 31.23], [-1.34, 3.93, 31.31], [2.17, 11.03, 30.86], [2.19, 3.64, 30.88], [-3.12, 3.48, 30.05], [-4.98, 8.96, 30.06], [1.99, 5.88, 29.96], [0.08, 11.22, 30.03], [-7.31, 7.37, 30.13], [4.34, 7.45, 30.08], [-1.56, 5.76, 30.13], [-1.65, 8.96, 30.06], [-3.3, 11.21, 29.67], [-5.02, 5.58, 29.72], [0.2, 3.4, 29.9], [1.97, 9.08, 29.73], [0.06, 5.19, 28.75], [-3.31, 9.15, 28.61], [0.34, 13.06, 28.79], [4.31, 9.17, 28.73], [-0.14, 9.69, 28.51], [0.61, 1.71, 28.61], [-3.2, 5.4, 28.7], [4.01, 5.66, 28.62], [-3.39, 7.21, 27.58], [-1.51, 13.1, 27.8], [-0.1, 7.25, 28.22], [-1.36, 1.7, 27.52], [-3.69, 3.51, 27.26], [2.28, 5.31, 27.28], [2.46, 2.33, 27.34], [3.65, 7.6, 27.41], [-1.71, 9.39, 27.21], [-1.6, 5.24, 27.35], [-6.59, 7.3, 27.5], [6.25, 7.16, 26.33], [-1.47, 7.32, 26.52], [-1.47, 3.51, 26.18], [1.86, 7.5, 28.37], [1.36, 9.17, 27.0]], "largest_force_eV_per_A": 0.055}, "notes_on_the_results": {"warnings": ["Ca₂Ta₂O₇'s bare levels, and so the dipole, are those of its partly filled plane, and may be far from a real surface's. So may the line-up, where the crystals hardly bond.", "Alone, the slab of In₂O₃ has states deep in its gap, as a face that isn't fully reconstructed does. Its bare levels, the dipole and the work may therefore be far from a real surface's, and so may the line-up where the crystals hardly bond.", "The joined cell has rearranged, moving an atom of O in Ca₂Ta₂O₇ by 2.8 Å and an atom of O in In₂O₃ by 3.0 Å, and another search could end elsewhere.", "The crystals have begun to react or mix, and the values include that. These atoms have lost at least half of their shortest bonds to their own crystal, and are bonded to the other: 1 O of Ca₂Ta₂O₇ (from Ta to In).", "Alone, the slab of Ca₂Ta₂O₇ has rearranged, moving an atom of O by 2.8 Å. Its bare levels are that slab's, and the work is measured against it.", "Alone, the slab of In₂O₃ has rearranged, moving an atom of O by 3.0 Å. Its bare levels are that slab's, and the work is measured against it.", "The joined cell is the search's own, and wasn't started again from the lower bare film, so it may not be the lowest. A lower one would have a higher work, and could have another line-up and dipole.", "The comparison with measurements had each search's own bare slabs and joined cell, so it doesn't test a work that is found this way."]}, "run_times": ["structure search with the learned potential PET-MAD and D3 (314 atoms): 2,486 s on 16 vCPUs (AMD EPYC).", "r²SCAN+rVV10 potentials and edges of a bulk crystal in our DFT code, 2 runs (22 to 40 atoms): 8 to 42 s each on 16 vCPUs (AMD EPYC, Intel Xeon).", "HSE06 band edges of a bulk crystal in our DFT code, 2 runs (22 to 40 atoms): 15 s each on 60 vCPUs (AMD EPYC, Intel Xeon).", "r²SCAN+rVV10 relaxation of a slab in our DFT code, 6 runs (154 to 314 atoms): 172 to 3,780 s each on 16 vCPUs (AMD EPYC, Intel Xeon).", "r²SCAN+rVV10 single point of a slab in our DFT code, 5 runs (154 to 314 atoms): 90 to 382 s each on 16 vCPUs (AMD EPYC, Intel Xeon).", "r²SCAN+rVV10 relaxation of the film that starts from the table's slab in our DFT code (160 atoms): 561 s on 16 vCPUs (Intel Xeon).", "r²SCAN+rVV10 single point of the film that starts from the table's slab in our DFT code (160 atoms): 102 s on 16 vCPUs (Intel Xeon).", "HSE06 band edges of Ca₂Ta₂O₇, at listed points and over the zone, in our DFT code (22 atoms): 35 s on 16 vCPUs (AMD EPYC).", "HSE06 band edges of In₂O₃, at listed points and over the zone, in our DFT code (40 atoms): 23 s on 16 vCPUs (Intel Xeon)."]}